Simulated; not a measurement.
{"title": "He dissolved in IrSi, between its sites and at its vacancies", "series": ["He in silicides, at vacancies", "He in silicides, between the sites", "Light impurities in IrSi, at Ir vacancies", "Light impurities in IrSi, at Si vacancies", "Light impurities in IrSi, between the sites"], "method": "Plane-wave PAW DFT in VASP 6.6.1, in a neutral periodic cell of the ideal crystal, of fixed size, with no spin–orbit coupling. The supercells have no spin, though PBEsol tested the guest's main structures for a moment. The learned potentials PET-MAD-S 1.6 and PET-OMAD-S 1.0 proposed structures and shaped the optimiser's steps, and give none of the values. r²SCAN relaxed them with quicker settings: a coarse 2×2×2 k-mesh, a smearing of 0.2 eV, a cutoff of 400 eV, and softer PAW datasets, some with fewer semicore shells. Those also gave the guest's force constants, by central differences with the host held still. Its final energies are single points at 500 eV, with the recommended or harder datasets, on a 5×5×5 mesh in the coarse mesh's density (Harris's energy), extrapolated from a smearing of 0.1 eV to none. For those each structure was given any symmetry that it had within 0.1 Å, and stretched to those datasets' lattice, which was relaxed at 800 eV. r²SCAN+rVV10, PBEsol and RPBE gave single points at those structures on the coarse mesh, stretched to each one's own lattice (for r²SCAN+rVV10 only to first order, by the pressure), and take r²SCAN's correction for the mesh and its force constants. Each relaxed its own gases and elements.", "search": "Each potential relaxed the guest from starts all over the crystal and within 2.8 Å of each vacancy, and shook the lowest forms. Forms with a neighbour of another element in the vacancy, and the guest at that neighbour's site, were also sought. r²SCAN screened the unlike low ones by single points, and relaxed the likeliest. A lower form can be missed, and the guest meets no other defect or guest. Twenty random cases were searched again, harder and from another seed but with the same potentials. They gave no lower interstitial, and one trap that was 0.04 eV lower. ", "definitions": "A solution energy is that of putting one guest atom in the crystal, in the lowest form found, and is positive where that costs energy. It's static unless it has the zero-point energies, of the guest and the gas alone. At a vacancy the guest may take the empty site or lie beside it, and the removed atom joins its own pure element (face-centred cubic Ir; diamond-cubic Si), so those energies are lower in a crystal that is poor in that element, and the sites are not for one equilibrium. A binding energy is that gained when an interstitial guest meets a vacancy that is already there. A solubility is the guests per host atom in equilibrium with 1 bar of each named gas, for an ideal gas and guests that don't meet. Above about −2 it only says how far the guest's activity must fall for the solution to be dilute, and any compound that the guest forms with the host would cap it. Values at a temperature count the guest's own harmonic vibrations and its equivalent places, but not the host's vibrations, expansion, melting or changes of phase, which can be worth a decade or two. A relaxation volume is the defect's swelling of the crystal at a fixed shape: the rise in the cell's pressure times its volume, over the bulk modulus for an even scaling of the perfect crystal. A free crystal's can differ much where the crystal is anisotropic or its atoms shift under pressure, and a small one even in sign. The strain energy is roughly what the even swelling would release, and hasn't been taken off.", "known_errors": "We found no sound measurement for this sort of guest and host, so these values are unchecked. In tests, a still finer mesh moved solution and binding energies by up to 0.07 eV (6%) in eight cases, harder datasets at 600 eV by up to 0.04 eV (1%) in six, and a self-consistent density moved five solution energies by up to 0.03 eV (1%). Seventeen metals' vacancies were within 3% of a second program's. The fine mesh's own correction can be 0.6 eV (20 to 60%), so the other methods, which borrow it, aren't wholly independent. The cell's size wasn't tested. Relaxation volumes come from the coarse mesh, and were up to 12% off for five interstitials, and probably about 20% for copper's vacancy, though one doubtful test gave 50%.", "host": {"name": "IrSi", "structure": "MnP type", "space_group": "Pnma (62)", "r²SCAN lattice constants, Å": [5.548, 3.262, 6.273], "r²SCAN bulk modulus, under a uniform stretch with no relaxation, GPa": 263, "supercell": "96 sites, about 12 Å or more from their images", "formation energy, eV per atom": {"r²SCAN": -0.74, "r²SCAN+rVV10": -0.74, "PBEsol": -0.74, "RPBE": -0.68}, "r²SCAN mean Bader charges, e": {"Ir": -1.24, "Si": 1.24}}, "forms": {"as an interstitial": {"solution energy, eV": {"from He gas": {"static": {"r²SCAN": 3.47, "r²SCAN+rVV10": 3.45, "PBEsol": 3.23, "RPBE": 3.46}, "with zero-point energies": {"r²SCAN": 3.61, "r²SCAN+rVV10": 3.59, "PBEsol": 3.37, "RPBE": 3.6}}}, "agreement": "r²SCAN, r²SCAN+rVV10, PBEsol and RPBE put the static solution energy from He gas from 3.23 to 3.47 eV, a spread of 7% of r²SCAN's value.", "log₁₀ of the solubility in this form": {"under He": {"100 °C": {"r²SCAN": -54.7, "r²SCAN+rVV10": -54.4, "PBEsol": -51.4, "RPBE": -54.6}, "400 °C": {"r²SCAN": -33.4, "r²SCAN+rVV10": -33.3, "PBEsol": -31.6, "RPBE": -33.4}, "800 °C": {"r²SCAN": -23.5, "r²SCAN+rVV10": -23.4, "PBEsol": -22.4, "RPBE": -23.5}}}, "r²SCAN's lowest form": {"form": "The guest lies 1.93 Å from the nearest site, which is one of Si.", "guest's nearest atoms' distances, Å": {"Si": [2.07, 2.07, 2.19, 2.26], "Ir": [2.47, 2.47, 2.47, 2.52, 2.52]}, "guest's Bader charge, e": -0.14, "guest's Bader volume, Å³": 3.7, "quanta of the guest's vibrations, meV": [80, 95, 104], "relaxation volume, Å³": 4.8, "strain energy of the fixed cell, eV": 0.01, "atoms around the guest (x y z from it, Å)": "Si 0.28 1.76 -1.06; Si 0.28 -1.76 -1.06; Si -0.56 0.00 2.12; Si 2.25 0.00 -0.13; Ir -1.54 1.80 0.69; Ir -1.54 -1.80 0.69; Ir -1.54 0.00 -1.94; Ir 1.26 -1.78 1.25; Ir 1.26 1.78 1.25; Ir 1.23 0.00 -2.41; Si -3.20 0.00 -0.17"}}, "at the Ir vacancy": {"lone vacancy's formation energy, eV": {"r²SCAN": 1.85, "r²SCAN+rVV10": 1.92, "PBEsol": 1.81, "RPBE": 1.68}, "solution energy, with the making of the vacancy, eV": {"from He gas": {"static": {"r²SCAN": 3.41, "r²SCAN+rVV10": 3.45, "PBEsol": 3.22, "RPBE": 3.31}, "with zero-point energies": {"r²SCAN": 3.51, "r²SCAN+rVV10": 3.55, "PBEsol": 3.32, "RPBE": 3.41}}}, "binding energy, eV": {"static": {"r²SCAN": 1.91, "r²SCAN+rVV10": 1.92, "PBEsol": 1.81, "RPBE": 1.83}, "with zero-point energies": {"r²SCAN": 1.95, "r²SCAN+rVV10": 1.96, "PBEsol": 1.85, "RPBE": 1.88}}, "agreement": "r²SCAN, r²SCAN+rVV10, PBEsol and RPBE put the static binding energy from 1.81 to 1.92 eV, a spread of 6% of r²SCAN's value.", "log₁₀ of the vacancies per host atom that would trap half of the guests": {"100 °C": {"r²SCAN": -26.8, "r²SCAN+rVV10": -26.9, "PBEsol": -25.5, "RPBE": -25.8}, "400 °C": {"r²SCAN": -15.2, "r²SCAN+rVV10": -15.2, "PBEsol": -14.4, "RPBE": -14.6}, "800 °C": {"r²SCAN": -9.8, "r²SCAN+rVV10": -9.8, "PBEsol": -9.3, "RPBE": -9.5}}, "in r²SCAN": {"form": "The guest is on a site of Ir, 0.09 Å from its centre.", "guest's nearest atoms' distances, Å": {"Si": [2.39, 2.47, 2.47, 2.49, 2.49, 2.69], "Ir": [2.78, 2.84, 2.94, 2.94]}, "guest's Bader charge, e": -0.11, "guest's Bader volume, Å³": 5.2, "quanta of the guest's vibrations, meV": [48, 60, 85], "relaxation volume, Å³": -0.5, "strain energy of the fixed cell, eV": 0.0, "atoms around the guest (x y z from it, Å)": "Si -1.81 0.00 -1.57; Si 1.68 1.63 -0.79; Si 1.68 -1.63 -0.79; Si -1.16 1.64 1.48; Si -1.16 -1.64 1.48; Si 1.17 0.00 2.42; Ir 2.70 0.00 0.64; Ir -2.76 0.00 0.68; Ir -0.09 1.59 -2.47; Ir -0.09 -1.59 -2.47; Ir -0.08 -3.23 0.07; Ir -0.08 3.23 0.07"}}, "at the Si vacancy": {"lone vacancy's formation energy, eV": {"r²SCAN": 3.52, "r²SCAN+rVV10": 3.64, "PBEsol": 3.63, "RPBE": 3.22}, "solution energy, with the making of the vacancy, eV": {"from He gas": {"static": {"r²SCAN": 5.03, "r²SCAN+rVV10": 5.16, "PBEsol": 5.18, "RPBE": 4.89}, "with zero-point energies": {"r²SCAN": 5.1, "r²SCAN+rVV10": 5.23, "PBEsol": 5.25, "RPBE": 4.96}}}, "binding energy, eV": {"static": {"r²SCAN": 1.96, "r²SCAN+rVV10": 1.94, "PBEsol": 1.68, "RPBE": 1.79}, "with zero-point energies": {"r²SCAN": 2.03, "r²SCAN+rVV10": 2.01, "PBEsol": 1.75, "RPBE": 1.86}}, "agreement": "r²SCAN, r²SCAN+rVV10, PBEsol and RPBE put the static binding energy from 1.68 to 1.96 eV, a spread of 14% of r²SCAN's value.", "log₁₀ of the vacancies per host atom that would trap half of the guests": {"100 °C": {"r²SCAN": -27.9, "r²SCAN+rVV10": -27.7, "PBEsol": -24.2, "RPBE": -25.7}, "400 °C": {"r²SCAN": -16.0, "r²SCAN+rVV10": -15.8, "PBEsol": -13.9, "RPBE": -14.7}, "800 °C": {"r²SCAN": -10.4, "r²SCAN+rVV10": -10.4, "PBEsol": -9.1, "RPBE": -9.7}}, "in r²SCAN": {"form": "The guest is on a site of Si, 0.42 Å from its centre.", "guest's nearest atoms' distances, Å": {"Ir": [2.2, 2.54, 2.54, 2.67, 2.77, 2.77], "Si": [2.85, 2.85]}, "guest's Bader charge, e": -0.07, "guest's Bader volume, Å³": 5.2, "quanta of the guest's vibrations, meV": [37, 47, 55], "relaxation volume, Å³": 0.1, "strain energy of the fixed cell, eV": 0.0, "atoms around the guest (x y z from it, Å)": "Ir 1.43 0.00 -1.66; Ir 1.38 -1.79 1.16; Ir 1.38 1.79 1.16; Ir -1.42 0.00 -2.25; Ir -1.46 1.61 1.72; Ir -1.46 -1.61 1.72; Si -2.36 -1.50 -0.56; Si -2.36 1.50 -0.56; Si -0.40 -3.18 0.19; Si -0.40 3.18 0.19; Si 2.32 0.00 2.47; Si 0.34 1.62 -3.03; Si 0.34 -1.62 -3.03"}}}, "run_times": ["a perfect crystal, relaxed in r²SCAN in VASP, 4 runs (1 to 8 atoms): 74 to 867 s each on 32 vCPUs (AMD EPYC, Intel Xeon).", "a perfect crystal, relaxed in PBEsol in VASP, 3 runs (1 to 8 atoms): 35 to 683 s each on 32 vCPUs (AMD EPYC).", "a perfect crystal, relaxed in RPBE in VASP, 3 runs (1 to 8 atoms): 33 to 605 s each on 32 vCPUs (AMD EPYC, Intel Xeon).", "a perfect crystal, relaxed in r²SCAN+rVV10 in VASP, 3 runs (1 to 8 atoms): 77 to 1,125 s each on 32 vCPUs (AMD EPYC).", "a reference gas, relaxed in r²SCAN in VASP, with its vibrations (1 atoms): 48 s on 16 vCPUs (AMD EPYC).", "a reference gas, relaxed in PBEsol in VASP, with its vibrations (1 atoms): 33 s on 16 vCPUs (AMD EPYC).", "a reference gas, relaxed in RPBE in VASP, with its vibrations (1 atoms): 43 s on 16 vCPUs (AMD EPYC).", "a reference gas, relaxed in r²SCAN+rVV10 in VASP, with its vibrations (1 atoms): 65 s on 16 vCPUs (AMD EPYC).", "single points in r²SCAN and r²SCAN+rVV10 in VASP, with Bader charges by critic2, and r²SCAN's levels on the fine mesh, 12 runs (95 to 97 atoms): 1,524 to 6,570 s each on 32 vCPUs (AMD EPYC, Intel Xeon).", "a PBEsol single point in VASP, on the coarse mesh, 12 runs (95 to 97 atoms): 278 to 635 s each on 16 vCPUs (AMD EPYC, Intel Xeon).", "a RPBE single point in VASP, on the coarse mesh, 12 runs (95 to 97 atoms): 350 to 712 s each on 16 vCPUs (AMD EPYC, Intel Xeon).", "a search for forms and paths with the learned potential PET-MAD-S 1.6, which only proposes structures (97 atoms): 551 s on 8 vCPUs (Intel Xeon).", "a search for forms and paths with the learned potential PET-OMAD-S 1.0, which only proposes structures (97 atoms): 471 s on 8 vCPUs (Intel Xeon).", "the choice of the next runs, with any further paths from the learned potential PET-MAD-S 1.6, 13 runs: 1 to 409 s each on 4 vCPUs (AMD EPYC, Intel Xeon).", "a r²SCAN single point in VASP, to screen a proposed structure, 70 runs (95 to 97 atoms): 316 to 885 s each on 16 vCPUs (AMD EPYC, Intel Xeon).", "a r²SCAN relaxation in VASP, with the guest's force constants, 8 runs (96 to 97 atoms): 1,343 to 2,178 s each on 32 vCPUs (AMD EPYC, Intel Xeon).", "a r²SCAN search for a saddle in VASP, with the guest's force constants and a descent to its ends, 10 runs (97 atoms): 1,509 to 6,283 s each on 32 vCPUs (AMD EPYC).", "a r²SCAN search for a saddle in VASP, from an elastic band, with the guest's force constants and a descent to its ends (97 atoms): 2,331 s on 32 vCPUs (Intel Xeon).", "PBEsol single points in VASP, with and without spin, 4 runs (96 to 97 atoms): 878 to 1,362 s each on 16 vCPUs (AMD EPYC).", "a search for single sites' forms with the learned potential PET-MAD-S 1.6, which only proposes structures, 2 runs (95 atoms): 668 to 902 s each on 4 vCPUs (AMD EPYC).", "a search for single sites' forms with the learned potential PET-OMat-S 1.0, which only proposes structures, 2 runs (95 atoms): 677 to 725 s each on 4 vCPUs (AMD EPYC).", "a r²SCAN relaxation in VASP, 2 runs (95 atoms): 833 to 887 s each on 32 vCPUs (AMD EPYC, Intel Xeon).", "a search for the guest's forms at a vacancy with the learned potential PET-MAD-S 1.6, which only proposes structures, 4 runs (96 atoms): 136 to 631 s each on 8 vCPUs (AMD EPYC, Intel Xeon).", "a search for the guest's forms at a vacancy with the learned potential PET-OMAD-S 1.0, which only proposes structures, 2 runs (96 atoms): 95 to 107 s each on 8 vCPUs (Intel Xeon)."]}